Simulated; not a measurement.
{"series": "Adsorption of C2H2 on bare oxides", "what_changes": "the oxide", "about": "These values are gathered from the members' own records, and the series may have further members that aren't given here. A pair of members is compared in the methods that have both. The methods disagree on it if two put it in opposite orders, each by more than any stated margin, and it's otherwise too close to tell if one is within that margin. Signs are counted likewise. A percentage is null where the mean size is within the margin. Agreement between methods doesn't show that they're right.", "quantities": [{"quantity": "adsorption energy, in eV", "methods_and_checks": ["Plane-wave PAW DFT, with one adsorbate in a periodic slab's cell. A learned potential proposed the poses, r²SCAN+rVV10 relaxed the best, and the other functionals took its lowest structure, which they relaxed again on metals and left as it was elsewhere, so another form may be lower in them. Each value is for the lowest structure found in which the adsorbate stays whole, counted from the clean slab and the free adsorbate, and is negative for binding. A member that reacted in every start, or in effect in its lowest structure, is missing. Reactions weren't searched for and no barrier was calculated, so a member with no remark on a lower product may be only metastable too. Members can also differ in their cell, as each one's coverage shows, and unlike surfaces in their slab's thickness and in how fully they're ended."], "members": [{"member": "bare α-Al₂O₃(0001)", "note": "0.7 per nm²; C bonded to the surface's Al at 1.92 Å", "r²SCAN+rVV10": -1.08, "rev-vdW-DF2": -0.97, "RPBE-D3": -0.9, "HSE06-D3": -1.19, "ωB97M-V": -0.96}, {"member": "bare anatase TiO₂(101)", "note": "0.9 per nm²; C partly bonded to the surface's Ti at 2.80 Å", "r²SCAN+rVV10": -0.59, "rev-vdW-DF2": -0.48, "RPBE-D3": -0.47, "HSE06-D3": -0.62, "ωB97M-V": -0.6}, {"member": "bare monoclinic ZrO₂(-111)", "note": "0.8 per nm²; C bonded to the surface's Zr at 2.30 Å", "r²SCAN+rVV10": -1.1, "rev-vdW-DF2": -0.92, "RPBE-D3": -0.73, "HSE06-D3": -1.26, "ωB97M-V": -1.06}, {"member": "bare monoclinic HfO₂(-111)", "note": "0.8 per nm²; C bonded to the surface's Hf at 2.28 Å", "r²SCAN+rVV10": -1.22, "rev-vdW-DF2": -1.02, "RPBE-D3": -0.84, "HSE06-D3": -1.36, "ωB97M-V": -1.18}], "agreement": {"margin": 0.05, "all methods": {"on_each_member's_sign": {"agree": 4, "disagree": 0}, "on_each_pair's_order": {"agree": 4, "disagree": 2}}, "rev-vdW-DF2 against r²SCAN+rVV10": {"on_each_member's_sign": {"agree": 4, "disagree": 0}, "on_each_pair's_order": {"agree": 4, "disagree": 0, "too_close_to_tell": 2}, "mean_difference": 0.15, "mean_absolute_difference_as_percent_of_the_mean_size": 15.0, "mean_absolute_difference_in_changes_between_members_as_percent_of_their_mean_size": 17.8}, "RPBE-D3 against r²SCAN+rVV10": {"on_each_member's_sign": {"agree": 4, "disagree": 0}, "on_each_pair's_order": {"agree": 4, "disagree": 1, "too_close_to_tell": 1}, "mean_difference": 0.263, "mean_absolute_difference_as_percent_of_the_mean_size": 26.3, "mean_absolute_difference_in_changes_between_members_as_percent_of_their_mean_size": 50.8}, "HSE06-D3 against r²SCAN+rVV10": {"on_each_member's_sign": {"agree": 4, "disagree": 0}, "on_each_pair's_order": {"agree": 5, "disagree": 0, "too_close_to_tell": 1}, "mean_difference": -0.11, "mean_absolute_difference_as_percent_of_the_mean_size": 11.0, "mean_absolute_difference_in_changes_between_members_as_percent_of_their_mean_size": 22.0}, "ωB97M-V against r²SCAN+rVV10": {"on_each_member's_sign": {"agree": 4, "disagree": 0}, "on_each_pair's_order": {"agree": 5, "disagree": 0, "too_close_to_tell": 1}, "mean_difference": 0.0475, "mean_absolute_difference_as_percent_of_the_mean_size": 5.3, "mean_absolute_difference_in_changes_between_members_as_percent_of_their_mean_size": 20.4}}}]}